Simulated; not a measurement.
{"material": "P4₂/mnm TiO₂(100) on P2₁/c La₂SiO₅(010)", "family": "junctions of semiconductors and insulators", "design": {"substrate": "La2SiO5", "film": "TiO2", "fit": 1}, "method": "One abrupt interface between two stoichiometric slabs in vacuum, at 0 K, with the film strained to the substrate. Indices are on the axes of each space group's standard setting. Each crystal was relaxed beforehand in r²SCAN+rVV10 in VASP. The learned potential PET-MAD ranked its faces and endings, and with D3 chose the arrangement, and but for magnetic metals and some other magnets set the film's thinning and inner displacements and each slab's far face, which DFT holds as they are. r²SCAN+rVV10 in our DFT code (PAW, 480 eV, dipole correction) relaxed up to 6 Å on each side of the interface, and the same atoms of each slab alone, for up to three pairs of endings. The values are those of the pair with the highest work of separation less the cost of its two cuts, which is the potential's less what the bare slabs gain in DFT. Band edges are those of the unstrained bulk crystals in HSE06, plus any spin–orbit shift from r²SCAN in VASP, lined up by the atoms' potentials in each slab's middle, and followed to the interface along any field there.", "check_against_measurements": {"summary": "The valence offsets were compared with published measurements on 103 pairs, whatever face was measured, and the conduction offsets on 40, many of them derived from measured gaps. They were 0.91 and 0.93 eV off (root mean square). Half of the valence offsets were within 0.38 eV, but 19 missed by over 1 eV, and the worst by 3.9 eV. Sorted afterwards, those with a face that is said to be made neutral by a partly filled plane, or with a warning of a field, did no better than predicting no change, and those with a gap of over 6 eV were about 1.2 eV off. The work and the dipole are unchecked. About a fifth of the library was added after this comparison: most of its magnets, ordered alloys and semimetals, every crystal of over 24 atoms, and those with Pr, Nd or a noble gas.", "properties": {"valence offset": {"bar": "missed, with a mean error in a change of 0.92 eV, against a bar of 0.35 and 1.76 for predicting no change", "least_change_taken_as_resolved": "0.95 eV"}, "conduction offset": {"bar": "missed, with a mean error in a change of 0.70 eV, against a bar of 0.35 and 1.42 for predicting no change", "least_change_taken_as_resolved": "0.95 eV"}}}, "warnings": ["Only those faces of La₂SiO₅ that have small cells were tried, so it may have one of lower energy.", "Nothing tests how far the two crystals would react in time, or whether this interface could be grown. Other faces, endings or oxygen contents can give very different values."], "substrate": {"formula": "La2SiO5", "space_group": "P2_1/c", "lattice_lengths_A": [9.279, 7.502, 7.012], "face": "(010)", "cells_in_the_ending": 1, "outer_planes_before_relaxing": "O, La₂O₂ at 0.8 Å, SiO at 1.3 Å, O at 1.6 Å", "on_the_relaxed_bare_face": "each element's outermost atom lies at a depth of 0.0 Å for O, 0.9 Å for La and 1.2 Å for Si", "hse06_gap_eV": 6.24, "r2scan_rvv10_gap_without_spin_orbit_coupling_eV": 5.07, "spin_orbit_coupling_included": true, "bare_ionisation_energy_eV": 6.88, "bare_electron_affinity_eV": 0.64}, "film": {"formula": "TiO2", "space_group": "P4_2/mnm", "lattice_lengths_A": [4.587, 4.587, 2.957], "face": "(100)", "cells_in_the_ending": 1, "outer_planes_before_relaxing": "O, Ti at 0.9 Å, O at 1.8 Å, O at 2.3 Å", "on_the_relaxed_bare_face": "each element's outermost atom lies at a depth of 0.0 Å for O and 1.0 Å for Ti", "note": "The lattice lengths are the unstrained crystal's, and the bare levels the strained film's.", "hse06_gap_eV": 3.37, "r2scan_rvv10_gap_without_spin_orbit_coupling_eV": 2.21, "spin_orbit_coupling_included": false, "bare_ionisation_energy_eV": 8.44, "bare_electron_affinity_eV": 5.06}, "fit": "9 cells of TiO₂(100) on 2 of La₂SiO₅(010), with [01-3] along [101], in 123.3 Å² and 376 atoms; the film is strained by +4.3% and −3.2% in the plane and −0.6% along its normal", "values": {"valence_offset_eV": -0.35, "conduction_offset_eV": -3.22, "work_of_separation_J_per_m2": 0.88, "shortest_distance_across_A": 1.81, "interface_dipole_eV": 1.21, "alignment": "staggered (type II), with the lower conduction edge in TiO₂ and the higher valence edge in La₂SiO₅"}, "standard_errors": {}, "definitions": {"valence_offset_eV": "The film's valence edge less the substrate's.", "conduction_offset_eV": "The film's conduction edge less the substrate's.", "work_of_separation_J_per_m2": "The energy to part the interface into two relaxed slabs, with the film still strained.", "shortest_distance_across_A": "The shortest distance between an atom of the substrate and one of the film.", "interface_dipole_eV": "How far joining raises the film's levels against the substrate's, from where a common vacuum level puts them."}, "search": ["the learned potential PET-MAD, with D3's dispersion, relaxed 32 placings, and has a work of separation of 1.07 J/m² for this one", "La₂SiO₅ ends, before relaxing and in one cell of its face, in O, La₂O₂ at 0.8 Å, SiO at 1.3 Å, O at 1.6 Å", "TiO₂ ends, before relaxing and in one cell of its face, in O, Ti at 0.9 Å, O at 1.8 Å, O at 2.3 Å"], "other_endings": [], "bonding": "shortest distance across 1.81 Å (Ti–O, the film's atom first); contacts within 1.17 times their covalent radii and 0.7 Å of both atoms' shortest: Ti–O 1.6 per nm² at 1.81–1.86 Å, O–La 6.5 per nm² at 2.47–3.13 Å", "structure": {"cell_A": [[4.05, 8.794, 0.0], [-9.974, 8.794, 0.0], [0.0, 0.0, 51.2]], "symbols": "O La O O La Si O O O O Si La O O La O O La O O La Si O O O O Si La O O La O O La O O La Si O O O O Si La O O La O O La O O La Si O O O O Si La O O La O O La O O La Si O O O O Si La O O La O O La O O La Si O O O O Si La O O La O O La O O La Si O O O O Si La O O La O O La O O La Si O O O O Si La O O La O O La O O La Si O O O O Si La O O La O O La O O La Si O O O O Si La O O La O O Ti O O Ti O O Ti O O Ti O O Ti O O Ti O O Ti O O Ti O O Ti O O Ti O O Ti O O Ti O O Ti O O Ti O O Ti O O Ti O O Ti O O Ti O O Ti O O Ti O O Ti O O Ti O O Ti O O Ti O O Ti O O Ti O O Ti O O Ti O O Ti O O Ti O O Ti O O Ti O O Ti O O Ti O O Ti O O Ti O O Ti O O Ti O O Ti O O Ti O O Ti O O Ti O O Ti O O Ti O O Ti O O Ti O O Ti O O Ti O O Ti O O Ti O O Ti O O Ti O O Ti O O Ti O O Ti O O Ti O O Ti O O Ti O O Ti O O Ti O O Ti O O Ti O O Ti O O Ti O O Ti O O Ti O O Ti O O Ti O O Ti O O Ti O O Ti O O Ti O", "substrate_atoms": 160, "positions_from_the_learned_potential_A": [[-0.28, 3.74, 6.78], [0.92, 5.48, 7.83], [-3.14, 9.87, 7.57], [1.03, 7.81, 7.58], [-1.1, 8.63, 7.63], [-0.38, 2.65, 7.94], [-1.25, 6.3, 8.02], [-6.71, 14.22, 8.37], [0.81, 3.13, 9.0], [-4.68, 11.42, 8.94], [-5.42, 14.9, 9.09], [-4.81, 8.94, 9.26], [-7.18, 9.73, 9.38], [-2.66, 7.7, 9.5], [-6.88, 12.19, 9.78], [-5.07, 14.01, 10.39], [1.33, 5.25, 10.42], [-0.47, 3.4, 11.14], [0.95, 7.77, 11.28], [-3.63, 9.79, 11.3], [-8.4, 8.87, 11.33], [1.12, 6.2, 11.7], [-8.26, 11.36, 11.76], [-5.78, 11.99, 12.02], [-0.13, 5.59, 12.56], [2.35, 6.22, 12.81], [-7.06, 11.42, 12.86], [2.44, 8.69, 13.21], [-2.3, 7.8, 13.23], [-6.86, 9.84, 13.27], [-5.43, 14.17, 13.43], [-7.3, 12.38, 14.13], [-0.83, 3.58, 14.17], [1.04, 5.37, 14.88], [-3.36, 9.84, 15.04], [1.2, 7.8, 15.08], [-1.06, 8.69, 15.09], [-0.59, 2.63, 15.44], [-1.16, 6.22, 15.5], [-6.6, 14.38, 15.75], [0.67, 3.2, 16.31], [-4.77, 11.37, 16.56], [-5.33, 14.96, 16.61], [-4.86, 8.9, 16.96], [-7.13, 9.79, 16.98], [-2.57, 7.74, 17.02], [-6.96, 12.22, 17.18], [-5.09, 14.01, 17.89], [1.37, 5.21, 17.92], [-0.5, 3.42, 18.63], [0.94, 7.74, 18.79], [-3.62, 9.79, 18.83], [-8.37, 8.9, 18.85], [1.13, 6.17, 19.2], [-8.27, 11.37, 19.25], [-5.79, 12.0, 19.5], [-0.15, 5.61, 20.03], [2.34, 6.19, 20.31], [-7.05, 11.41, 20.36], [2.42, 8.72, 20.76], [-2.27, 7.76, 20.76], [-6.85, 9.84, 20.73], [-5.42, 14.16, 20.98], [-7.25, 12.39, 21.62], [-0.81, 3.65, 21.62], [0.95, 5.38, 22.31], [-3.29, 9.88, 22.52], [1.26, 7.72, 22.61], [-1.12, 8.67, 22.82], [-0.61, 2.75, 22.96], [-1.28, 6.14, 23.24], [-6.45, 14.28, 23.56], [0.71, 3.4, 23.69], [-4.65, 11.32, 24.15], [-5.17, 15.07, 24.2], [-4.99, 8.91, 24.59], [-7.01, 9.81, 24.05], [-2.89, 7.79, 24.39], [-6.9, 12.0, 24.27], [-4.43, 14.46, 25.55], [-3.24, 12.53, 6.78], [-6.09, 5.48, 7.83], [-0.18, 1.08, 7.57], [-5.99, 7.81, 7.58], [-8.11, 8.63, 7.63], [-3.34, 11.44, 7.94], [-4.21, 15.09, 8.02], [-3.75, 5.42, 8.37], [-2.16, 11.93, 9.0], [-1.72, 2.62, 8.94], [-2.46, 6.11, 9.09], [2.2, 8.94, 9.26], [-0.17, 9.73, 9.38], [-5.62, 16.5, 9.5], [0.13, 12.19, 9.78], [-2.1, 5.21, 10.39], [-5.68, 5.25, 10.42], [-3.44, 12.19, 11.14], [-6.06, 7.77, 11.28], [-0.67, 1.0, 11.3], [-1.39, 8.87, 11.33], [-5.89, 6.2, 11.7], [-1.24, 11.36, 11.76], [-2.82, 3.19, 12.02], [-3.09, 14.38, 12.56], [-4.66, 6.22, 12.81], [-0.05, 11.42, 12.86], [-4.57, 8.69, 13.21], [-5.26, 16.59, 13.23], [0.15, 9.84, 13.27], [-2.47, 5.37, 13.43], [-0.29, 12.38, 14.13], [-3.79, 12.38, 14.17], [-5.97, 5.37, 14.88], [-0.39, 1.05, 15.04], [-5.81, 7.8, 15.08], [-8.07, 8.69, 15.09], [-3.55, 11.42, 15.44], [-4.12, 15.01, 15.5], [-3.64, 5.59, 15.75], [-2.29, 12.0, 16.31], [-1.8, 2.58, 16.56], [-2.37, 6.17, 16.61], [2.15, 8.9, 16.96], [-0.12, 9.79, 16.98], [-5.53, 16.54, 17.02], [0.05, 12.22, 17.18], [-2.13, 5.21, 17.89], [-5.64, 5.21, 17.92], [-3.46, 12.22, 18.63], [-6.07, 7.74, 18.79], [-0.66, 0.99, 18.83], [-1.36, 8.9, 18.85], [-5.88, 6.17, 19.2], [-1.26, 11.37, 19.25], [-2.83, 3.2, 19.5], [-3.1, 14.37, 20.03], [-4.66, 6.21, 20.28], [-0.04, 11.39, 20.36], [-4.52, 8.7, 20.82], [-5.32, 16.55, 20.66], [0.13, 9.83, 20.78], [-2.5, 5.35, 21.0], [-0.26, 12.39, 21.57], [-3.88, 12.37, 21.73], [-5.98, 5.33, 22.3], [-0.37, 1.17, 22.52], [-5.71, 7.77, 22.63], [-8.1, 8.65, 22.56], [-3.5, 11.43, 23.0], [-4.08, 14.98, 22.96], [-3.78, 5.47, 23.27], [-2.12, 12.06, 23.62], [-1.9, 2.68, 23.94], [-2.65, 6.21, 24.17], [2.32, 8.96, 24.42], [0.11, 9.75, 24.38], [-5.48, 16.64, 24.33], [-0.08, 11.96, 24.7], [-2.79, 5.41, 25.58], [0.97, 5.75, 44.42], [0.6, 4.22, 43.42], [-0.72, 5.73, 42.63], [1.84, 4.22, 42.08], [-7.2, 14.48, 41.2], [-0.98, 4.28, 40.29], [1.24, 5.76, 39.81], [0.51, 4.26, 38.9], [-0.49, 5.69, 37.98], [-8.02, 13.02, 37.53], [-7.23, 14.52, 36.62], [-0.94, 4.29, 35.7], [1.29, 5.75, 35.25], [0.51, 4.26, 34.34], [-0.49, 5.69, 33.42], [-8.02, 13.02, 32.97], [-7.23, 14.52, 32.06], [-0.97, 4.28, 31.17], [1.22, 5.75, 30.72], [0.44, 4.34, 29.79], [-0.62, 5.68, 28.94], [1.73, 4.27, 28.42], [-7.28, 14.51, 27.54], [-0.8, 4.18, 26.72], [1.18, 2.82, 44.42], [-9.17, 10.08, 43.42], [-0.52, 2.8, 42.63], [-7.92, 10.08, 42.08], [-6.99, 11.55, 41.2], [-0.77, 1.35, 40.29], [-8.52, 11.62, 39.81], [-9.26, 10.12, 38.9], [-0.28, 2.76, 37.98], [-7.81, 10.09, 37.53], [-7.02, 11.59, 36.62], [-0.73, 1.36, 35.7], [-8.47, 11.62, 35.25], [-9.26, 10.12, 34.34], [-0.28, 2.76, 33.42], [-7.81, 10.09, 32.97], [-7.02, 11.59, 32.06], [-0.73, 1.34, 31.15], [-8.47, 11.6, 30.68], [-9.22, 10.13, 29.9], [-0.37, 2.69, 28.96], [-8.08, 10.09, 28.3], [-7.03, 11.54, 27.71], [-1.2, 1.27, 26.53], [-3.92, 8.68, 44.42], [-4.28, 7.15, 43.42], [-5.61, 8.66, 42.63], [-3.04, 7.15, 42.08], [-2.1, 8.62, 41.2], [-5.86, 7.21, 40.29], [-3.64, 8.69, 39.81], [-4.37, 7.19, 38.9], [-5.37, 8.62, 37.98], [-2.93, 7.16, 37.53], [-2.14, 8.66, 36.62], [-5.82, 7.22, 35.7], [-3.59, 8.68, 35.25], [-4.37, 7.19, 34.34], [-5.37, 8.62, 33.42], [-2.93, 7.16, 32.97], [-2.14, 8.66, 32.06], [-5.86, 7.21, 31.12], [-3.59, 8.67, 30.61], [-4.34, 7.1, 29.58], [-5.5, 8.61, 28.84], [-3.14, 7.29, 28.12], [-1.92, 8.61, 27.48], [-6.27, 7.37, 26.31], [-8.59, 8.68, 44.42], [-4.91, 15.94, 43.42], [3.74, 8.66, 42.63], [-7.72, 7.15, 42.08], [-6.78, 8.62, 41.2], [-6.49, 16.01, 40.29], [-8.31, 8.69, 39.81], [-5.0, 15.98, 38.9], [-5.99, 17.41, 37.98], [-7.6, 7.16, 37.53], [-6.81, 8.66, 36.62], [-6.45, 16.01, 35.7], [-8.26, 8.68, 35.25], [-5.0, 15.98, 34.34], [-5.99, 17.41, 33.42], [-7.6, 7.16, 32.97], [-6.81, 8.66, 32.06], [-6.48, 16.01, 31.1], [-8.27, 8.64, 30.62], [-5.01, 15.95, 29.74], [3.87, 8.61, 28.88], [-7.9, 7.18, 28.18], [-6.81, 8.62, 27.59], [2.77, 7.27, 26.46], [-3.71, 5.75, 44.42], [-4.07, 4.22, 43.42], [-5.4, 5.73, 42.63], [-2.83, 4.22, 42.08], [-1.9, 5.69, 41.2], [-1.61, 13.08, 40.29], [-3.43, 5.76, 39.81], [-4.16, 4.26, 38.9], [-5.16, 5.69, 37.98], [-2.72, 4.23, 37.53], [-1.93, 5.72, 36.62], [-1.56, 13.08, 35.7], [-3.38, 5.75, 35.25], [-4.16, 4.26, 34.34], [-5.16, 5.69, 33.42], [-2.72, 4.23, 32.97], [-1.93, 5.72, 32.06], [-1.58, 13.08, 31.12], [-3.33, 5.76, 30.56], [-4.2, 4.33, 29.65], [-5.17, 5.65, 28.83], [-2.86, 4.16, 28.14], [-1.82, 5.61, 27.19], [-1.97, 13.12, 26.37], [-4.33, 14.54, 44.42], [-4.7, 13.01, 43.42], [-6.02, 14.52, 42.63], [-3.46, 13.01, 42.08], [-2.52, 14.48, 41.2], [-6.28, 13.08, 40.29], [-4.06, 14.55, 39.81], [-4.79, 13.05, 38.9], [-5.79, 14.48, 37.98], [-3.35, 13.02, 37.53], [-2.56, 14.52, 36.62], [-6.24, 13.08, 35.7], [-4.0, 14.55, 35.25], [-4.79, 13.05, 34.34], [-5.79, 14.48, 33.42], [-3.35, 13.02, 32.97], [-2.56, 14.52, 32.06], [-6.27, 13.1, 31.11], [-4.05, 14.56, 30.59], [-4.76, 13.03, 29.75], [-5.93, 14.51, 28.75], [-3.67, 13.11, 28.16], [-3.12, 14.48, 26.83], [-6.86, 13.03, 26.47], [0.55, 11.61, 44.42], [0.18, 10.08, 43.42], [-1.14, 11.59, 42.63], [1.43, 10.08, 42.08], [-1.69, 2.76, 41.2], [-1.4, 10.15, 40.29], [0.83, 11.62, 39.81], [0.09, 10.12, 38.9], [-0.9, 11.55, 37.98], [1.54, 10.09, 37.53], [-1.72, 2.79, 36.62], [-1.36, 10.15, 35.7], [-3.17, 2.82, 35.25], [0.09, 10.12, 34.34], [-0.9, 11.55, 33.42], [1.54, 10.09, 32.97], [-1.72, 2.79, 32.06], [-1.39, 10.17, 31.14], [-3.16, 2.84, 30.64], [0.15, 10.14, 29.89], [-1.02, 11.56, 28.86], [1.32, 10.08, 28.39], [-1.55, 2.78, 27.63], [-1.71, 10.28, 26.51], [-4.12, 11.61, 44.42], [-4.49, 10.08, 43.42], [-5.81, 11.59, 42.63], [-3.25, 10.08, 42.08], [-2.31, 11.55, 41.2], [-6.07, 10.15, 40.29], [-3.85, 11.62, 39.81], [-4.58, 10.12, 38.9], [-5.58, 11.55, 37.98], [-3.14, 10.09, 37.53], [-2.35, 11.59, 36.62], [-6.03, 10.15, 35.7], [-3.8, 11.62, 35.25], [-4.58, 10.12, 34.34], [-5.58, 11.55, 33.42], [-3.14, 10.09, 32.97], [-2.35, 11.59, 32.06], [-6.05, 10.15, 31.13], [-3.81, 11.65, 30.6], [-4.51, 10.05, 29.8], [-5.73, 11.56, 28.92], [-3.41, 10.2, 28.29], [-2.33, 11.63, 27.61], [-6.32, 10.23, 26.59], [0.76, 8.68, 44.42], [0.39, 7.15, 43.42], [-0.93, 8.66, 42.63], [1.63, 7.15, 42.08], [2.57, 8.62, 41.2], [-1.19, 7.21, 40.29], [1.04, 8.69, 39.81], [0.3, 7.19, 38.9], [-0.69, 8.62, 37.98], [1.75, 7.16, 37.53], [2.53, 8.66, 36.62], [-1.15, 7.22, 35.7], [1.09, 8.68, 35.25], [0.3, 7.19, 34.34], [-0.69, 8.62, 33.42], [1.75, 7.16, 32.97], [2.53, 8.66, 32.06], [-1.18, 7.24, 31.17], [1.05, 8.69, 30.7], [0.2, 7.16, 29.8], [-0.81, 8.65, 28.92], [1.54, 7.12, 28.49], [2.47, 8.64, 27.77], [-1.09, 7.27, 26.63]], "relaxed_positions_A": [[-0.28, 3.74, 6.78], [0.92, 5.48, 7.83], [-3.14, 9.87, 7.57], [1.03, 7.81, 7.58], [-1.1, 8.63, 7.63], [-0.38, 2.65, 7.94], [-1.25, 6.3, 8.02], [-6.71, 14.22, 8.37], [0.81, 3.13, 9.0], [-4.68, 11.42, 8.94], [-5.42, 14.9, 9.09], [-4.81, 8.94, 9.26], [-7.18, 9.73, 9.38], [-2.66, 7.7, 9.5], [-6.88, 12.19, 9.78], [-5.07, 14.01, 10.39], [1.33, 5.25, 10.42], [-0.47, 3.4, 11.14], [0.95, 7.77, 11.28], [-3.63, 9.79, 11.3], [-8.4, 8.87, 11.33], [1.12, 6.2, 11.7], [-8.26, 11.36, 11.76], [-5.78, 11.99, 12.02], [-0.13, 5.59, 12.56], [2.35, 6.22, 12.81], [-7.06, 11.42, 12.86], [2.44, 8.69, 13.21], [-2.3, 7.8, 13.23], [-6.86, 9.84, 13.27], [-5.43, 14.17, 13.43], [-7.3, 12.38, 14.13], [-0.83, 3.58, 14.17], [1.04, 5.37, 14.88], [-3.36, 9.84, 15.04], [1.2, 7.8, 15.08], [-1.06, 8.69, 15.09], [-0.59, 2.63, 15.44], [-1.16, 6.22, 15.5], [-6.6, 14.38, 15.75], [0.67, 3.2, 16.31], [-4.77, 11.37, 16.56], [-5.33, 14.96, 16.61], [-4.86, 8.9, 16.96], [-7.13, 9.79, 16.98], [-2.57, 7.74, 17.02], [-6.96, 12.22, 17.18], [-5.09, 14.01, 17.89], [1.37, 5.21, 17.92], [-0.5, 3.42, 18.63], [0.94, 7.74, 18.79], [-3.62, 9.79, 18.83], [-8.37, 8.9, 18.85], [1.13, 6.17, 19.2], [-8.27, 11.37, 19.25], [-5.79, 12.0, 19.5], [-0.15, 5.62, 20.05], [2.33, 6.2, 20.32], [-7.05, 11.42, 20.36], [2.42, 8.72, 20.71], [-2.29, 7.77, 20.78], [-6.85, 9.85, 20.77], [-5.43, 14.16, 20.92], [-7.24, 12.4, 21.63], [-0.82, 3.65, 21.63], [0.95, 5.4, 22.31], [-3.34, 9.86, 22.55], [1.24, 7.74, 22.63], [-1.12, 8.66, 22.8], [-0.59, 2.75, 22.96], [-1.28, 6.16, 23.25], [-6.52, 14.3, 23.65], [0.72, 3.4, 23.7], [-4.67, 11.34, 24.14], [-5.2, 15.07, 24.22], [-4.99, 8.92, 24.52], [-7.04, 9.81, 24.1], [-2.87, 7.8, 24.48], [-6.93, 12.0, 24.24], [-4.45, 14.46, 25.59], [-3.24, 12.53, 6.78], [-6.09, 5.48, 7.83], [-0.18, 1.08, 7.57], [-5.99, 7.81, 7.58], [-8.11, 8.63, 7.63], [-3.34, 11.44, 7.94], [-4.21, 15.09, 8.02], [-3.75, 5.42, 8.37], [-2.16, 11.93, 9.0], [-1.72, 2.62, 8.94], [-2.46, 6.11, 9.09], [2.2, 8.94, 9.26], [-0.17, 9.73, 9.38], [-5.62, 16.5, 9.5], [0.13, 12.19, 9.78], [-2.1, 5.21, 10.39], [-5.68, 5.25, 10.42], [-3.44, 12.19, 11.14], [-6.06, 7.77, 11.28], [-0.67, 1.0, 11.3], [-1.39, 8.87, 11.33], [-5.89, 6.2, 11.7], [-1.24, 11.36, 11.76], [-2.82, 3.19, 12.02], [-3.09, 14.38, 12.56], [-4.66, 6.22, 12.81], [-0.05, 11.42, 12.86], [-4.57, 8.69, 13.21], [-5.26, 16.59, 13.23], [0.15, 9.84, 13.27], [-2.47, 5.37, 13.43], [-0.29, 12.38, 14.13], [-3.79, 12.38, 14.17], [-5.97, 5.37, 14.88], [-0.39, 1.05, 15.04], [-5.81, 7.8, 15.08], [-8.07, 8.69, 15.09], [-3.55, 11.42, 15.44], [-4.12, 15.01, 15.5], [-3.64, 5.59, 15.75], [-2.29, 12.0, 16.31], [-1.8, 2.58, 16.56], [-2.37, 6.17, 16.61], [2.15, 8.9, 16.96], [-0.12, 9.79, 16.98], [-5.53, 16.54, 17.02], [0.05, 12.22, 17.18], [-2.13, 5.21, 17.89], [-5.64, 5.21, 17.92], [-3.46, 12.22, 18.63], [-6.07, 7.74, 18.79], [-0.66, 0.99, 18.83], [-1.36, 8.9, 18.85], [-5.88, 6.17, 19.2], [-1.26, 11.37, 19.25], [-2.83, 3.2, 19.5], [-3.11, 14.38, 20.04], [-4.67, 6.21, 20.31], [-0.04, 11.4, 20.36], [-4.54, 8.7, 20.77], [-5.33, 16.56, 20.67], [0.13, 9.83, 20.8], [-2.49, 5.36, 20.96], [-0.24, 12.37, 21.62], [-3.87, 12.36, 21.71], [-6.0, 5.33, 22.27], [-0.37, 1.16, 22.52], [-5.74, 7.76, 22.64], [-8.11, 8.63, 22.57], [-3.52, 11.43, 22.99], [-4.13, 14.96, 22.98], [-3.79, 5.5, 23.29], [-2.15, 12.04, 23.63], [-1.86, 2.67, 23.97], [-2.64, 6.23, 24.17], [2.31, 8.95, 24.38], [0.11, 9.76, 24.39], [-5.48, 16.65, 24.38], [-0.04, 11.98, 24.56], [-2.76, 5.4, 25.59], [0.95, 5.74, 44.43], [0.59, 4.21, 43.44], [-0.74, 5.71, 42.65], [1.83, 4.2, 42.1], [-7.21, 14.47, 41.21], [-0.99, 4.27, 40.31], [1.23, 5.74, 39.83], [0.5, 4.24, 38.91], [-0.5, 5.68, 38.0], [-8.03, 13.01, 37.55], [-7.24, 14.5, 36.63], [-0.95, 4.28, 35.72], [1.28, 5.74, 35.27], [0.5, 4.24, 34.35], [-0.5, 5.68, 33.44], [-8.03, 13.01, 32.99], [-7.24, 14.5, 32.07], [-0.97, 4.26, 31.21], [1.21, 5.74, 30.76], [0.44, 4.32, 29.8], [-0.63, 5.66, 28.98], [1.74, 4.25, 28.46], [-7.28, 14.49, 27.56], [-0.79, 4.17, 26.76], [1.16, 2.81, 44.43], [-9.18, 10.07, 43.44], [-0.53, 2.78, 42.65], [-7.94, 10.06, 42.1], [-7.0, 11.54, 41.21], [-0.79, 1.34, 40.31], [-8.53, 11.61, 39.83], [-9.27, 10.11, 38.91], [-0.29, 2.74, 38.0], [-7.83, 10.08, 37.55], [-7.04, 11.57, 36.63], [-0.75, 1.34, 35.72], [-8.48, 11.6, 35.27], [-9.27, 10.11, 34.35], [-0.29, 2.74, 33.44], [-7.83, 10.08, 32.99], [-7.04, 11.57, 32.07], [-0.74, 1.33, 31.19], [-8.48, 11.58, 30.71], [-9.22, 10.11, 29.9], [-0.38, 2.68, 29.0], [-8.07, 10.07, 28.33], [-7.02, 11.52, 27.72], [-1.16, 1.26, 26.57], [-3.93, 8.67, 44.43], [-4.3, 7.14, 43.44], [-5.62, 8.64, 42.65], [-3.05, 7.13, 42.1], [-2.12, 8.6, 41.21], [-5.88, 7.2, 40.31], [-3.65, 8.68, 39.83], [-4.39, 7.17, 38.91], [-5.38, 8.61, 38.0], [-2.94, 7.15, 37.55], [-2.15, 8.64, 36.63], [-5.84, 7.21, 35.72], [-3.6, 8.67, 35.27], [-4.39, 7.17, 34.35], [-5.38, 8.61, 33.44], [-2.94, 7.15, 32.99], [-2.15, 8.64, 32.07], [-5.86, 7.2, 31.15], [-3.59, 8.65, 30.64], [-4.34, 7.09, 29.6], [-5.49, 8.58, 28.86], [-3.13, 7.24, 28.14], [-1.92, 8.58, 27.48], [-6.27, 7.34, 26.35], [-8.6, 8.67, 44.43], [-4.92, 15.93, 43.44], [3.73, 8.64, 42.65], [-7.73, 7.13, 42.1], [-6.79, 8.6, 41.21], [-6.5, 15.99, 40.31], [-8.33, 8.68, 39.83], [-5.01, 15.97, 38.91], [-6.01, 17.4, 38.0], [-7.62, 7.15, 37.55], [-6.83, 8.64, 36.63], [-6.46, 16.0, 35.72], [-8.28, 8.67, 35.27], [-5.01, 15.97, 34.35], [-6.01, 17.4, 33.44], [-7.62, 7.15, 32.99], [-6.83, 8.64, 32.07], [-6.49, 16.0, 31.14], [-8.28, 8.63, 30.66], [-5.0, 15.94, 29.75], [3.87, 8.59, 28.91], [-7.9, 7.16, 28.22], [-6.8, 8.6, 27.59], [2.77, 7.25, 26.49], [-3.72, 5.74, 44.43], [-4.09, 4.21, 43.44], [-5.41, 5.71, 42.65], [-2.85, 4.2, 42.1], [-1.91, 5.67, 41.21], [-1.62, 13.06, 40.31], [-3.44, 5.74, 39.83], [-4.18, 4.24, 38.91], [-5.17, 5.68, 38.0], [-2.73, 4.21, 37.55], [-1.95, 5.71, 36.63], [-1.58, 13.07, 35.72], [-3.39, 5.74, 35.27], [-4.18, 4.24, 34.35], [-5.17, 5.68, 33.44], [-2.73, 4.21, 32.99], [-1.95, 5.71, 32.07], [-1.59, 13.07, 31.16], [-3.34, 5.75, 30.59], [-4.19, 4.3, 29.66], [-5.18, 5.63, 28.87], [-2.87, 4.16, 28.17], [-1.85, 5.59, 27.2], [-1.98, 13.1, 26.41], [-4.35, 14.53, 44.43], [-4.71, 13.0, 43.44], [-6.04, 14.51, 42.65], [-3.47, 13.0, 42.1], [-2.53, 14.47, 41.21], [-6.29, 13.06, 40.31], [-4.07, 14.54, 39.83], [-4.8, 13.04, 38.91], [-5.8, 14.47, 38.0], [-3.36, 13.01, 37.55], [-2.57, 14.5, 36.63], [-6.25, 13.07, 35.72], [-4.02, 14.53, 35.27], [-4.8, 13.04, 34.35], [-5.8, 14.47, 33.44], [-3.36, 13.01, 32.99], [-2.57, 14.5, 32.07], [-6.28, 13.09, 31.15], [-4.06, 14.54, 30.63], [-4.75, 13.01, 29.75], [-5.93, 14.48, 28.8], [-3.66, 13.09, 28.21], [-3.14, 14.48, 26.84], [-6.86, 13.0, 26.5], [0.54, 11.6, 44.43], [0.17, 10.07, 43.44], [-1.15, 11.58, 42.65], [1.41, 10.06, 42.1], [-1.7, 2.74, 41.21], [-1.41, 10.13, 40.31], [0.81, 11.61, 39.83], [0.08, 10.11, 38.91], [-0.92, 11.54, 38.0], [1.52, 10.08, 37.55], [-1.74, 2.78, 36.63], [-1.37, 10.14, 35.72], [-3.19, 2.81, 35.27], [0.08, 10.11, 34.35], [-0.92, 11.54, 33.44], [1.52, 10.08, 32.99], [-1.74, 2.78, 32.07], [-1.4, 10.16, 31.17], [-3.17, 2.82, 30.67], [0.14, 10.12, 29.88], [-1.02, 11.56, 28.88], [1.31, 10.06, 28.4], [-1.55, 2.76, 27.63], [-1.71, 10.24, 26.55], [-4.14, 11.6, 44.43], [-4.5, 10.07, 43.44], [-5.83, 11.58, 42.65], [-3.26, 10.06, 42.1], [-2.33, 11.54, 41.21], [-6.09, 10.13, 40.31], [-3.86, 11.61, 39.83], [-4.6, 10.11, 38.91], [-5.59, 11.54, 38.0], [-3.15, 10.08, 37.55], [-2.36, 11.57, 36.63], [-6.04, 10.14, 35.72], [-3.81, 11.6, 35.27], [-4.6, 10.11, 34.35], [-5.59, 11.54, 33.44], [-3.15, 10.08, 32.99], [-2.36, 11.57, 32.07], [-6.06, 10.13, 31.17], [-3.82, 11.63, 30.65], [-4.51, 10.03, 29.8], [-5.73, 11.55, 28.96], [-3.41, 10.19, 28.34], [-2.32, 11.62, 27.59], [-6.29, 10.2, 26.64], [0.74, 8.67, 44.43], [0.38, 7.14, 43.44], [-0.95, 8.64, 42.65], [1.62, 7.13, 42.1], [2.56, 8.6, 41.21], [-1.2, 7.2, 40.31], [1.02, 8.68, 39.83], [0.29, 7.17, 38.91], [-0.71, 8.61, 38.0], [1.73, 7.15, 37.55], [2.52, 8.64, 36.63], [-1.16, 7.21, 35.72], [1.07, 8.67, 35.27], [0.29, 7.17, 34.35], [-0.71, 8.61, 33.44], [1.73, 7.15, 32.99], [2.52, 8.64, 32.07], [-1.19, 7.22, 31.21], [1.04, 8.68, 30.73], [0.19, 7.14, 29.8], [-0.83, 8.63, 28.95], [1.54, 7.11, 28.52], [2.49, 8.62, 27.76], [-1.06, 7.24, 26.68]], "largest_force_eV_per_A": 0.063}, "run_times": ["structure search with the learned potential PET-MAD and D3 (376 atoms): 1,043 s on 16 vCPUs (AMD EPYC).", "r²SCAN+rVV10 potentials and edges of a bulk crystal in our DFT code, 2 runs (6 to 32 atoms): 4 to 19 s each on 16 vCPUs (AMD EPYC, Intel Xeon).", "HSE06 band edges of a bulk crystal in our DFT code (32 atoms): 12 s on 60 vCPUs (AMD EPYC).", "HSE06 band edges of a bulk crystal in our DFT code (6 atoms): 6 s on 16 vCPUs (AMD EPYC).", "r²SCAN+rVV10 relaxation of a slab in our DFT code, 3 runs (160 to 376 atoms): 140 to 2,190 s each on 16 vCPUs (Intel Xeon).", "r²SCAN+rVV10 single point of a slab in our DFT code, 3 runs (160 to 376 atoms): 69 to 468 s each on 16 vCPUs (AMD EPYC, Intel Xeon)."]}